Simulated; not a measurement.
{"formula": "Y6Ru5Rh", "space_group": "Immm", "property": "orbital make-up of the electronic states", "method": {"name": "r²SCAN, with Löwdin's projections of the states", "program": "our DFT code", "known_error": "In our tests on 61 crystals, our DFT code and VASP agreed within 0.05 eV on a centre and 1 point on a share nine times in ten, but another choice of orbitals often changes a share by 10 to 60% of itself, and typically moves a centre by 0.1 eV, or by 0.3 for an early metal's d and 0.7 for a metal's p."}, "notes": ["Our DFT code projects the states on free atoms' orbitals, made orthogonal by Löwdin's method, and our own script averages over energy, so counts and shares are approximate.", "A shell's centre is the mean energy of the middle 80% of its filled states, over all its element's atoms, and its marks are the means around their 10% and 90% points. Its count includes its share of the bonds, so a formally empty shell has one too.", "Energies are from the Fermi level, and states are counted down to −12 eV, or −17 for Y 4d. A shell may have gaps between its marks, so its centre is a mean and needn't be a level. Weight in a distant band can pull a mark far out, and the centre too.", "Densities of states are of both spins, and are converged to about 5%, except beside narrow peaks and in dips. Those at the Fermi level are averaged over about 0.1 eV, so beside a steep edge they take in its tail.", "The rest of the states lies in shells that aren't named, such as most elements' outer s, or in no orbital, as between the atoms. Most metals' empty p shells aren't projected on, so their neighbours' counts and shares take in part of that weight.", "The d shell of Y is wide enough to take in part of the neighbours' states, so its weight in the filled states and at the Fermi level can be too high."], "structure": {"cell": {"a": 4.804, "b": 6.784, "c": 14.403}, "sites": [["Y", "4g", 0, 0.2479, 0], ["Y", "8l", 0, 0.2511, 0.3325], ["Ru", "2b", 0, 0.5, 0.5], ["Ru", "4i", 0, 0, 0.166], ["Ru", "4j", 0.5, 0, 0.3336], ["Rh", "2c", 0.5, 0.5, 0]], "relaxed_in": "r²SCAN", "starting_structure": "a guess, made by putting other elements into another crystal's structure, and relaxing or resizing it with learned potentials"}, "values": {"filled_shells": {"Y 4d": {"electrons_per_atom": 2.0, "centre_eV": -1.88, "lower_mark_eV": -3.1, "upper_mark_eV": -0.5}, "Ru 4d": {"electrons_per_atom": 7.5, "centre_eV": -1.44, "lower_mark_eV": -2.6, "upper_mark_eV": -0.5}, "Rh 4d": {"electrons_per_atom": 8.4, "centre_eV": -2.18, "lower_mark_eV": -3.0, "upper_mark_eV": -1.0}}, "states_at_the_fermi_level_per_eV_per_atom": 0.52, "mean_states_per_eV_per_atom_in_ranges_from_the_fermi_level": {"−1.5 to 0 eV": 1.6, "−0.3 to 0 eV": 0.65, "0 to 0.3 eV": 0.5, "0 to 1.5 eV": 0.39}, "shares_at_the_fermi_level_percent": {"Ru 4d": 39, "Y 4d": 34, "Rh 4d": 5, "the rest": 23}, "states_at_the_fermi_level_per_eV_per_atom_of_its_element": {"Y 4d": 0.35, "Ru 4d": 0.48, "Rh 4d": 0.29}}, "ground_state": {"method": "r²SCAN", "program": "our DFT code", "energy_above_hull_meV_per_atom": 18, "magnetic_order": "none"}, "notes_on_the_results": {"notes": ["Within 1.5 eV of the Fermi level the density of states, per eV and atom and averaged over about 0.1 eV, is highest (2.15) at −0.85 eV. Within 1.5 eV of the Fermi level it is lowest (0.24) at +0.80 eV."]}, "run_times": {"this_property": ["Our DFT code, r²SCAN single point with density of states (12 atoms, 8×8×8 k-mesh, 15×15×15 k-mesh for the density of states): 80 s on 16 vCPUs (AMD EPYC)."]}}